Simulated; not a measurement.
{"property": "nucleation of a metal on a surface: a small cluster, flat against heaped", "metal": "Co", "atoms": 6, "substrate": "bare MgO(100)", "series": ["Co clusters on bare MgO(100), by the number of atoms", "Clusters of 6 atoms on bare MgO(100), by the metal", "Clusters of 6 Co atoms, by the substrate"], "slab": "The slab was cut from the bulk crystal, with 3 planes, of which the lowest is held. Its back is bare and relaxed. Its cell has 96 atoms.", "method": "Plane-wave PAW DFT, with a dipole correction, a 2×2 k-mesh shifted off Γ and 0.03 eV of Gaussian smearing, from which the energies are extrapolated to none. r²SCAN+rVV10 (cutoff 570 eV) chose the structures. PBEsol (510 eV) and rev-vdW-DF2 (510 eV) relaxed those again wherever they give a value, with no wider search. All are on r²SCAN+rVV10's lattice. HSE06+D3(BJ) (510 eV) gives single points on r²SCAN+rVV10's structures. In the DFT code each final energy had a search for lower electronic states with collinear spins, which doesn't try every magnetic order. There is no spin–orbit, zero-point or thermal term, and no vibrations were calculated. The free atom is in each method's lowest state, which needn't be the real atom's.", "search": "The learned potentials PET-MAD-S v1.6.0 and PET-OMat-S v1.0.0 (with D3) and a third one relaxed 490 random, grown and altered starts, and any that split or came within 4.3 Å of its periodic image was dropped. r²SCAN+rVV10 at 450 eV on a 1×1 k-mesh shifted off Γ began to relax 19 of their low structures, and went on with 6, of which 3 had the full settings. A potential also chose some of the relaxations' steps, but every structure here ends on DFT's own forces (at most 0.06 eV/Å, or 0.08 in the other relaxed methods).", "definitions": "A cluster is heaped if an atom sits on top of others, or stands over 1.2 Å above one and clearly further from the slab, so an upright one counts. Any other is called flat, and can be tilted, puckered or even three-dimensional. Either may be a saddle. One under which a bond of the slab has parted counts apart, as reacted. Reactions, alloying and defects weren't searched for. But for their difference, the energies are of the lower of flat and heaped, and a positive binding is a gain.", "known_errors": "This method missed our own marks against measurements. In r²SCAN+rVV10, dimers' binding on metals had a median error of 47% (0.09 eV; always guessing the measured median gives 34%), too strong in 6 of 14, with the right sign in 10 of 11 changes over 0.1 eV. Lone atoms' binding, nearly all on metals, had a median error of 26% (0.53 eV; always guessing the measured median gives 15%), too strong in 21 of 26, with the right sign in 48 of 62 changes over 0.1 eV. Whether the flat cluster of six is the lower gave the observed wetting in 50 of 59 pairs, and wrongly said 'wets' in 9 and 'does not wet' in 0, while guessing that metals alone are wetted gets 50. No nitride, silica or passivated face was among these. A search of twice the effort from another seed, on 25 random pairs of this sort, ended over 0.1 eV lower for 8 of 129 structures and as much higher for 1 (by at most 1.2 eV, or 11% of that one's binding against free atoms). It found 6 forms that the first hadn't, and missed 3. With a denser mesh (and a metal one layer thicker) or a wider sheet, the binding per atom of 12 clusters of four against free atoms moved by at most 0.09 eV (2%). Heaped less flat moved by at most 0.11 eV (10% of its mean size), but for one case whose new search missed the lowest heap, by 2.0 eV.", "note": "Its flat form's atoms differ in height by 1.1 Å, so that form isn't a level layer.", "energies_eV": {"heaped less flat, for the whole cluster (positive if flat is lower)": {"r²SCAN+rVV10": -1.25, "rev-vdW-DF2": -1.26, "HSE06+D3(BJ)": -1.04}, "binding per atom, against lone adatoms": {"r²SCAN+rVV10": 1.32, "PBEsol": 2.15, "rev-vdW-DF2": 1.87, "HSE06+D3(BJ)": 0.9}, "binding of the last atom, against a lone adatom": {"r²SCAN+rVV10": 1.77, "PBEsol": 3.37, "rev-vdW-DF2": 3.06}, "energy per atom over the bulk metal": {"r²SCAN+rVV10": 1.97, "PBEsol": 2.12, "rev-vdW-DF2": 1.98}, "binding per atom, against free atoms": {"r²SCAN+rVV10": 2.92, "PBEsol": 3.7, "rev-vdW-DF2": 3.19, "HSE06+D3(BJ)": 2.15}, "binding against two clusters, of 4 and 2 atoms": {"r²SCAN+rVV10": 2.87, "PBEsol": 3.41, "rev-vdW-DF2": 3.07, "HSE06+D3(BJ)": 2.32}, "binding against two clusters, of 3 and 3 atoms": {"r²SCAN+rVV10": 3.36, "PBEsol": 3.69, "rev-vdW-DF2": 3.26}}, "agreement_on_the_sign": {"heaped less flat, for the whole cluster (positive if flat is lower)": "all 3 methods agree", "binding per atom, against lone adatoms": "all 4 methods agree"}, "changes_of_form": ["In PBEsol the flat cluster became heaped."], "structures_in_r²SCAN+rVV10": {"surface_cell_ang": [[11.87, 0.0], [0.0, 11.87]], "flat": {"shape": "three-dimensional", "raised_atoms": 0, "distances_between_neighbours_ang": [2.23, 2.25, 2.26, 2.26, 2.27, 2.28, 2.28, 2.28, 3.2, 3.24], "each_atom's_nearest_in_the_slab_ang": ["O 1.97", "O 2.10", "O 2.13", "O 1.98", "Mg 2.99", "Mg 2.97"], "heights_over_the_clean_slab's_highest_atom_but_H_ang": [1.92, 2.03, 2.06, 1.93, 3.07, 3.05], "largest_move_of_a_slab_atom_but_H_ang": 0.17, "bader_charge_e": -0.36, "atoms'_Hirshfeld_moments_muB": [1.9, 2.1, 1.9, 1.9, 2.2, 2.2], "moment_of_the_cell_muB": 12.0, "highest_filled_and_lowest_empty_level_on_the_mesh_from_the_vacuum_eV": [-3.66, -2.9], "binding_within_the_cluster_lifted_off_and_frozen_eV": 11.83, "binding_of_that_frozen_cluster_to_the_slab_eV": 4.43, "distance_to_its_periodic_image_ang": 8.1, "atoms_from_its_middle_ang": ["Co -0.70 1.59 -0.42", "Co 1.58 1.58 -0.31", "Co -0.69 -0.68 -0.28", "Co 1.59 -0.70 -0.42", "Co -2.31 0.51 0.73", "Co 0.52 -2.30 0.71"], "nearest_slab_atoms_ang": ["O -1.00 2.05 -2.32", "O 2.03 -0.99 -2.32", "O 2.01 2.03 -2.32", "O -1.02 -1.01 -2.36", "Mg 0.48 0.49 -2.46", "Mg 0.47 -2.56 -2.25", "Mg -2.57 0.48 -2.25", "Mg 0.50 3.55 -2.36", "Mg 3.53 0.52 -2.35", "Mg 3.49 -2.51 -2.38", "Mg -2.52 3.50 -2.38", "Mg -2.50 -2.49 -2.35"]}, "heaped": {"shape": "three-dimensional", "raised_atoms": 3, "distances_between_neighbours_ang": [2.17, 2.17, 2.29, 2.29, 2.32, 2.35, 2.35, 2.43, 2.43, 2.49, 2.49, 2.71], "each_atom's_nearest_in_the_slab_ang": ["O 1.91", "O 1.93", "Mg 3.61", "Mg 3.13", "O 1.93", "Mg 3.61"], "heights_over_the_clean_slab's_highest_atom_but_H_ang": [1.86, 1.95, 3.55, 3.16, 1.95, 3.54], "largest_move_of_a_slab_atom_but_H_ang": 0.15, "bader_charge_e": -0.34, "atoms'_Hirshfeld_moments_muB": [1.7, 1.9, 2.2, 2.1, 1.9, 2.2], "moment_of_the_cell_muB": 12.0, "highest_filled_and_lowest_empty_level_on_the_mesh_from_the_vacuum_eV": [-3.63, -2.65], "binding_within_the_cluster_lifted_off_and_frozen_eV": 13.39, "binding_of_that_frozen_cluster_to_the_slab_eV": 4.12, "distance_to_its_periodic_image_ang": 8.6, "atoms_from_its_middle_ang": ["Co -0.55 0.55 -0.81", "Co 1.86 0.83 -0.72", "Co 0.31 1.60 0.88", "Co 0.81 -0.81 0.49", "Co -0.83 -1.86 -0.72", "Co -1.60 -0.31 0.88"], "nearest_slab_atoms_ang": ["O -0.78 0.78 -2.70", "O 2.30 0.77 -2.59", "O -0.77 -2.30 -2.59", "Mg 0.83 -0.83 -2.64", "Mg -2.36 -0.70 -2.63", "Mg 0.71 2.36 -2.63", "Mg -2.28 2.28 -2.67", "Mg -2.28 -3.76 -2.71", "Mg 3.76 2.28 -2.71", "Mg 0.78 -3.76 -2.69", "Mg 3.77 -0.78 -2.69"]}}, "states_in_HSE06+D3(BJ)": {"flat": {"moment_of_the_cell_muB": 12.0, "highest_filled_and_lowest_empty_level_on_the_mesh_from_the_vacuum_eV": [-4.07, -2.57]}, "heaped": {"moment_of_the_cell_muB": 12.0, "highest_filled_and_lowest_empty_level_on_the_mesh_from_the_vacuum_eV": [-3.86, -2.25]}, "clean slab": {"band_edges_from_the_vacuum_on_a_2x2_mesh_through_Gamma_eV": [-6.11, -1.22]}, "D3's_part_of_heaped_less_flat_which_can_jump_with_coordination_eV": 0.22}, "lone_adatom": {"binding_against_the_free_atom_eV": {"r²SCAN+rVV10": 1.6, "PBEsol": 1.55, "rev-vdW-DF2": 1.32, "HSE06+D3(BJ)": 1.25}, "in_r²SCAN+rVV10": {"each_atom's_nearest_in_the_slab_ang": ["O 1.90"], "heights_over_the_clean_slab's_highest_atom_but_H_ang": [1.99], "largest_move_of_a_slab_atom_but_H_ang": 0.09, "bader_charge_e": -0.11, "atoms'_Hirshfeld_moments_muB": [2.8], "moment_of_the_cell_muB": 3.0, "highest_filled_and_lowest_empty_level_on_the_mesh_from_the_vacuum_eV": [-4.06, -2.04]}}, "free_atom's_unpaired_electrons": {"r²SCAN+rVV10": 3.0, "PBEsol": 3.0, "rev-vdW-DF2": 3.0, "HSE06+D3(BJ)": 3.0}, "bulk_metal_cohesive_energy_eV": {"r²SCAN+rVV10": 4.89, "PBEsol": 5.82, "rev-vdW-DF2": 5.17}, "fcc_Co_over_the_hcp_that_is_the_reference_eV": {"r²SCAN+rVV10": -0.04, "PBEsol": 0.02, "rev-vdW-DF2": 0.02}, "clean_slab_in_r²SCAN+rVV10": {"band_edges_from_the_vacuum_on_a_2x2_mesh_through_Gamma_eV": [-5.46, -1.36]}, "other_runs": "Those of the lone adatom, the clean slab and the other references are in this pair's record of two atoms, and each smaller cluster's in its own.", "run_times": ["relaxations with a learned potential, and not DFT, 4 runs (102 atoms): 1 to 24 s each on one shared H100.", "search for a cluster's structures on the learned potential PET-MAD-S v1.6.0 (102 atoms): 479 s on 8 vCPUs (AMD EPYC).", "search for a cluster's structures on the learned potential PET-OMat-S v1.0.0 (102 atoms): 330 s on 8 vCPUs (Intel Xeon).", "r²SCAN+rVV10 points of a first look at a cluster (first steps chosen on PET-MAD-S v1.6.0, corrected to them), in the DFT code, 5 runs (102 atoms): 251 to 553 s each on 8 vCPUs (AMD EPYC).", "r²SCAN+rVV10 points of a first look at a cluster (first steps chosen on PET-OMat-S v1.0.0, corrected to them), in the DFT code, 11 runs (102 atoms): 315 to 774 s each on 8 vCPUs (AMD EPYC, Intel Xeon).", "r²SCAN+rVV10 points of a first look at a cluster, in the DFT code, 3 runs (102 atoms): 251 to 475 s each on 8 vCPUs (AMD EPYC).", "r²SCAN+rVV10 points that relax a cluster (first steps chosen on PET-OMat-S v1.0.0, corrected to them), in the DFT code, 4 runs (102 atoms): 359 to 583 s each on 8 vCPUs (AMD EPYC).", "r²SCAN+rVV10 points that relax a cluster (first steps chosen on PET-MAD-S v1.6.0, corrected to them), in the DFT code (102 atoms): 941 s on 8 vCPUs (AMD EPYC).", "r²SCAN+rVV10 points that relax a cluster, in the DFT code (102 atoms): 260 s on 8 vCPUs (AMD EPYC).", "r²SCAN+rVV10 points that relax a cluster, with the search for lower states (first steps chosen on PET-OMat-S v1.0.0, corrected to them), in the DFT code, 2 runs (102 atoms): 2,326 to 4,409 s each on 16 vCPUs (AMD EPYC).", "r²SCAN+rVV10 points that relax a cluster, with the search for lower states (first steps chosen on PET-MAD-S v1.6.0, corrected to them), in the DFT code (102 atoms): 2,790 s on 16 vCPUs (AMD EPYC).", "PBEsol points that relax a cluster, with the search for lower states (first steps chosen on PET-OMat-S v1.0.0, corrected to them), in the DFT code, 2 runs (102 atoms): 606 to 959 s each on 16 vCPUs (AMD EPYC).", "PBEsol points that relax a cluster, with the search for lower states, in the DFT code (102 atoms): 1,208 s on 16 vCPUs (AMD EPYC).", "rev-vdW-DF2 points that relax a cluster, with the search for lower states (first steps chosen on PET-OMat-S v1.0.0, corrected to them), in the DFT code, 2 runs (102 atoms): 973 to 985 s each on 16 vCPUs (AMD EPYC).", "HSE06+D3(BJ) single point of a cluster on its slab, with the search for lower states, in the DFT code, 2 runs (102 atoms): 262 to 513 s each on one H200.", "r²SCAN+rVV10 single points of a cluster lifted off its slab, with the search for lower states, in the DFT code, 2 runs (6 atoms): 751 to 860 s each on 8 vCPUs (AMD EPYC)."]}